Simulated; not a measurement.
{"series": "Reactions of WCp2 in the gas: oxidative addition", "what_changes": "the other molecule", "about": "These values are gathered from the members' own records, and the series may have further members that aren't given here. A pair of members is compared in the methods that have both. The methods disagree on it if two put it in opposite orders, each by more than any stated margin, and it's otherwise too close to tell if one is within that margin. Signs are counted likewise. A percentage is null where the mean size is within the margin. Agreement between methods doesn't show that they're right.", "quantities": [{"quantity": "the reaction's enthalpy at 298 K, in kJ/mol", "methods_and_checks": ["Single points in def2-TZVPD in PySCF, on ωB97X-D3(BJ) structures (or in a few cases ωB97X-V's) that the learned potential OrbMol-v2 proposed, with harmonic thermal terms. Each is one reaction of free molecules in the gas, which was listed by rule, and the pair may react faster in another way. Against measurements on small molecules, ωB97M-V missed three of our five marks. Its reaction enthalpies are off by 7 kJ/mol on average (8%) in 27 cases with no transition metal, which passed, and by 20 (24%) in 14 with one, which missed. Its 16 rates of abstraction are off threefold on average, which passed. Its 12 other rates are off twentyfold, and their changes between like cases by 106%, which missed. The worst are its only two of transition metals: Ti(NMe2)4 with NH3 is ten million times too slow, for no known reason, and Fe(CO)4 with H2, which changes spin, 20,000 times too fast. Its 20 activation energies are off by 7 kJ/mol (42%), which missed. In that order CCSD(T), which lacks that Ti case, is off by 6%, 16%, elevenfold, eightfold and 21%. Four more cases have no calculated rate. Nearly all the rates are of silanes and germanes, and none is of Mo, W, Ru, Rh or Ir, nor of an exchange between centres, a silylation, an addition to an oxo or a transfer of O."], "members": [{"member": "WCp2 + CH3CH2I → W(C2H5)Cp2I (Cp is cyclopentadienyl, C5H5) (WCp2 as a triplet)", "note": "Its own record has doubts.", "ωB97M-V": -211.6, "PW6B95-D3(BJ)": -225.9, "PBE0-D3(BJ)": -211.0, "r²SCAN-D4": -205.6}, {"member": "WCp2 + CH3OH → WH(CH3O)Cp2 (Cp is cyclopentadienyl, C5H5) (WCp2 as a triplet)", "note": "Its own record has doubts.", "ωB97M-V": -148.9, "PW6B95-D3(BJ)": -158.4, "PBE0-D3(BJ)": -147.7, "r²SCAN-D4": -164.3}, {"member": "WCp2 + CH4 → WH(CH3)Cp2 (Cp is cyclopentadienyl, C5H5) (WCp2 as a triplet)", "note": "Its own record has doubts.", "ωB97M-V": -72.7, "PW6B95-D3(BJ)": -78.8, "PBE0-D3(BJ)": -74.3, "r²SCAN-D4": -74.8}, {"member": "WCp2 + Cl2 → WCp2Cl2 (Cp is cyclopentadienyl, C5H5) (WCp2 as a triplet)", "note": "Its own record has doubts.", "ωB97M-V": -443.9, "PW6B95-D3(BJ)": -455.2, "PBE0-D3(BJ)": -442.4, "r²SCAN-D4": -452.3}, {"member": "WCp2 + GeH4 → WH(GeH3)Cp2 (Cp is cyclopentadienyl, C5H5) (WCp2 as a triplet)", "note": "Its own record has doubts.", "ωB97M-V": -193.1, "PW6B95-D3(BJ)": -205.0, "PBE0-D3(BJ)": -200.7, "r²SCAN-D4": -191.1}, {"member": "WCp2 + H2 → WH2Cp2 (Cp is cyclopentadienyl, C5H5) (WCp2 as a triplet)", "note": "Its own record has doubts.", "ωB97M-V": -163.7, "PW6B95-D3(BJ)": -169.9, "PBE0-D3(BJ)": -168.6, "r²SCAN-D4": -165.1}, {"member": "WCp2 + H2O → WHCp2(OH) (Cp is cyclopentadienyl, C5H5) (WCp2 as a triplet)", "note": "Its own record has doubts.", "ωB97M-V": -136.3, "PW6B95-D3(BJ)": -146.5, "PBE0-D3(BJ)": -135.2, "r²SCAN-D4": -151.0}, {"member": "WCp2 + H2S → WHCp2(SH) (Cp is cyclopentadienyl, C5H5) (WCp2 as a triplet)", "note": "Its own record has doubts.", "ωB97M-V": -187.1, "PW6B95-D3(BJ)": -201.3, "PBE0-D3(BJ)": -195.8, "r²SCAN-D4": -194.0}, {"member": "WCp2 + HBr → WHCp2Br (Cp is cyclopentadienyl, C5H5) (WCp2 as a triplet)", "note": "Its own record has doubts.", "ωB97M-V": -232.1, "PW6B95-D3(BJ)": -244.5, "PBE0-D3(BJ)": -236.0, "r²SCAN-D4": -234.9}, {"member": "WCp2 + HCl → WHCp2Cl (Cp is cyclopentadienyl, C5H5) (WCp2 as a triplet)", "note": "Its own record has doubts.", "ωB97M-V": -217.5, "PW6B95-D3(BJ)": -229.4, "PBE0-D3(BJ)": -220.1, "r²SCAN-D4": -224.0}, {"member": "WCp2 + HF → WHCp2F (Cp is cyclopentadienyl, C5H5) (WCp2 as a triplet)", "note": "Its own record has doubts.", "ωB97M-V": -181.9, "PW6B95-D3(BJ)": -192.7, "PBE0-D3(BJ)": -178.8, "r²SCAN-D4": -200.0}, {"member": "WCp2 + HI → WHCp2I (Cp is cyclopentadienyl, C5H5) (WCp2 as a triplet)", "note": "Its own record has doubts.", "ωB97M-V": -237.3, "PW6B95-D3(BJ)": -251.6, "PBE0-D3(BJ)": -244.3, "r²SCAN-D4": -237.4}, {"member": "WCp2 + N2H4 → W(NH2)2Cp2 (Cp is cyclopentadienyl, C5H5) (WCp2 as a triplet)", "note": "Its own record has doubts.", "ωB97M-V": -240.2, "PW6B95-D3(BJ)": -251.5, "PBE0-D3(BJ)": -235.9, "r²SCAN-D4": -257.9}, {"member": "WCp2 + NH3 → WH(NH2)Cp2 (Cp is cyclopentadienyl, C5H5) (WCp2 as a triplet)", "note": "Its own record has doubts.", "ωB97M-V": -102.8, "PW6B95-D3(BJ)": -112.0, "PBE0-D3(BJ)": -104.1, "r²SCAN-D4": -111.3}, {"member": "WCp2 + PH3 → WH(PH2)Cp2 (Cp is cyclopentadienyl, C5H5) (WCp2 as a triplet)", "note": "Its own record has doubts.", "ωB97M-V": -161.0, "PW6B95-D3(BJ)": -175.3, "PBE0-D3(BJ)": -172.4, "r²SCAN-D4": -165.7}, {"member": "WCp2 + Si2H6 → W(SiH3)2Cp2 (Cp is cyclopentadienyl, C5H5) (WCp2 as a triplet)", "note": "Its own record has doubts.", "ωB97M-V": -224.9, "PW6B95-D3(BJ)": -239.2, "PBE0-D3(BJ)": -226.7, "r²SCAN-D4": -208.0}, {"member": "WCp2 + SiH2Cl2 → W(SiH2Cl)Cp2Cl (Cp is cyclopentadienyl, C5H5) (WCp2 as a triplet)", "note": "Its own record has doubts.", "ωB97M-V": -179.4, "PW6B95-D3(BJ)": -197.8, "PBE0-D3(BJ)": -187.5, "r²SCAN-D4": -174.5}, {"member": "WCp2 + SiH2Cl2 → WH(SiHCl2)Cp2 (Cp is cyclopentadienyl, C5H5) (WCp2 as a triplet)", "note": "Its own record has doubts.", "ωB97M-V": -227.3, "PW6B95-D3(BJ)": -240.0, "PBE0-D3(BJ)": -235.5, "r²SCAN-D4": -221.4}, {"member": "WCp2 + SiH4 → WH(SiH3)Cp2 (Cp is cyclopentadienyl, C5H5) (WCp2 as a triplet)", "note": "Its own record has doubts.", "ωB97M-V": -183.9, "PW6B95-D3(BJ)": -196.8, "PBE0-D3(BJ)": -194.8, "r²SCAN-D4": -183.4}], "agreement": {"margin": 4.0, "all methods": {"on_each_member's_sign": {"agree": 19, "disagree": 0}, "on_each_pair's_order": {"agree": 150, "disagree": 6, "too_close_to_tell": 15}}, "PW6B95-D3(BJ) against ωB97M-V": {"on_each_member's_sign": {"agree": 19, "disagree": 0}, "on_each_pair's_order": {"agree": 161, "disagree": 0, "too_close_to_tell": 10}, "mean_difference": -11.9, "mean_absolute_difference_as_percent_of_the_mean_size": 6.0, "mean_absolute_difference_in_changes_between_members_as_percent_of_their_mean_size": 4.4}, "PBE0-D3(BJ) against ωB97M-V": {"on_each_member's_sign": {"agree": 19, "disagree": 0}, "on_each_pair's_order": {"agree": 162, "disagree": 0, "too_close_to_tell": 9}, "mean_difference": -3.48, "mean_absolute_difference_as_percent_of_the_mean_size": 2.4, "mean_absolute_difference_in_changes_between_members_as_percent_of_their_mean_size": 7.6}, "r²SCAN-D4 against ωB97M-V": {"on_each_member's_sign": {"agree": 19, "disagree": 0}, "on_each_pair's_order": {"agree": 156, "disagree": 3, "too_close_to_tell": 12}, "mean_difference": -3.74, "mean_absolute_difference_as_percent_of_the_mean_size": 3.8, "mean_absolute_difference_in_changes_between_members_as_percent_of_their_mean_size": 13.9}}}, {"quantity": "the enthalpy of the fastest path's highest saddle over the free reactants at 298 K, in kJ/mol", "methods_and_checks": ["Single points in def2-TZVPD in PySCF, on ωB97X-D3(BJ) structures (or in a few cases ωB97X-V's) that the learned potential OrbMol-v2 proposed, with harmonic thermal terms. Each is one reaction of free molecules in the gas, which was listed by rule, and the pair may react faster in another way. Against measurements on small molecules, ωB97M-V missed three of our five marks. Its reaction enthalpies are off by 7 kJ/mol on average (8%) in 27 cases with no transition metal, which passed, and by 20 (24%) in 14 with one, which missed. Its 16 rates of abstraction are off threefold on average, which passed. Its 12 other rates are off twentyfold, and their changes between like cases by 106%, which missed. The worst are its only two of transition metals: Ti(NMe2)4 with NH3 is ten million times too slow, for no known reason, and Fe(CO)4 with H2, which changes spin, 20,000 times too fast. Its 20 activation energies are off by 7 kJ/mol (42%), which missed. In that order CCSD(T), which lacks that Ti case, is off by 6%, 16%, elevenfold, eightfold and 21%. Four more cases have no calculated rate. Nearly all the rates are of silanes and germanes, and none is of Mo, W, Ru, Rh or Ir, nor of an exchange between centres, a silylation, an addition to an oxo or a transfer of O."], "members": [{"member": "WCp2 + CH3OH → WH(CH3O)Cp2 (Cp is cyclopentadienyl, C5H5) (WCp2 as a triplet)", "note": "Its own record has doubts.", "ωB97M-V": 24.1, "PW6B95-D3(BJ)": 7.7, "PBE0-D3(BJ)": 16.3, "r²SCAN-D4": 2.9}, {"member": "WCp2 + Cl2 → WCp2Cl2 (Cp is cyclopentadienyl, C5H5) (WCp2 as a triplet)", "note": "Its own record has doubts.", "ωB97M-V": -9.9, "PW6B95-D3(BJ)": -11.6, "PBE0-D3(BJ)": -10.4, "r²SCAN-D4": -14.6}, {"member": "WCp2 + GeH4 → WH(GeH3)Cp2 (Cp is cyclopentadienyl, C5H5) (WCp2 as a triplet)", "note": "Its own record has doubts.", "ωB97M-V": 26.6, "PW6B95-D3(BJ)": 16.3, "PBE0-D3(BJ)": 19.0, "r²SCAN-D4": 22.4}, {"member": "WCp2 + H2 → WH2Cp2 (Cp is cyclopentadienyl, C5H5) (WCp2 as a triplet)", "note": "Its own record has doubts.", "ωB97M-V": 41.2, "PW6B95-D3(BJ)": 34.2, "PBE0-D3(BJ)": 35.3, "r²SCAN-D4": 38.2}, {"member": "WCp2 + H2O → WHCp2(OH) (Cp is cyclopentadienyl, C5H5) (WCp2 as a triplet)", "note": "Its own record has doubts.", "ωB97M-V": 28.6, "PW6B95-D3(BJ)": 12.6, "PBE0-D3(BJ)": 19.8, "r²SCAN-D4": 6.5}, {"member": "WCp2 + HCl → WHCp2Cl (Cp is cyclopentadienyl, C5H5) (WCp2 as a triplet)", "note": "Its own record has doubts.", "ωB97M-V": -12.0, "PW6B95-D3(BJ)": -21.0, "PBE0-D3(BJ)": -27.4, "r²SCAN-D4": -38.6}, {"member": "WCp2 + NH3 → WH(NH2)Cp2 (Cp is cyclopentadienyl, C5H5) (WCp2 as a triplet)", "note": "Its own record has doubts.", "ωB97M-V": 39.8, "PW6B95-D3(BJ)": 22.9, "PBE0-D3(BJ)": 26.9, "r²SCAN-D4": 21.1}, {"member": "WCp2 + SiH2Cl2 → W(SiH2Cl)Cp2Cl (Cp is cyclopentadienyl, C5H5) (WCp2 as a triplet)", "note": "Its own record has doubts.", "ωB97M-V": 5.7, "PW6B95-D3(BJ)": -11.4, "PBE0-D3(BJ)": -6.3, "r²SCAN-D4": -3.6}, {"member": "WCp2 + SiH2Cl2 → WH(SiHCl2)Cp2 (Cp is cyclopentadienyl, C5H5) (WCp2 as a triplet)", "note": "Its own record has doubts.", "ωB97M-V": 1.5, "PW6B95-D3(BJ)": -16.3, "PBE0-D3(BJ)": -16.4, "r²SCAN-D4": -11.9}, {"member": "WCp2 + SiH4 → WH(SiH3)Cp2 (Cp is cyclopentadienyl, C5H5) (WCp2 as a triplet)", "note": "Its own record has doubts.", "ωB97M-V": 29.9, "PW6B95-D3(BJ)": 19.2, "PBE0-D3(BJ)": 22.6, "r²SCAN-D4": 26.8}], "agreement": {"margin": 4.0, "all methods": {"on_each_member's_sign": {"agree": 7, "disagree": 1, "too_close_to_tell": 2}, "on_each_pair's_order": {"agree": 34, "disagree": 2, "too_close_to_tell": 9}}, "PW6B95-D3(BJ) against ωB97M-V": {"on_each_member's_sign": {"agree": 8, "disagree": 1, "too_close_to_tell": 1}, "on_each_pair's_order": {"agree": 36, "disagree": 1, "too_close_to_tell": 8}, "mean_difference": -12.3, "mean_absolute_difference_as_percent_of_the_mean_size": 56.0, "mean_absolute_difference_in_changes_between_members_as_percent_of_their_mean_size": 26.8}, "PBE0-D3(BJ) against ωB97M-V": {"on_each_member's_sign": {"agree": 8, "disagree": 1, "too_close_to_tell": 1}, "on_each_pair's_order": {"agree": 37, "disagree": 1, "too_close_to_tell": 7}, "mean_difference": -9.61, "mean_absolute_difference_as_percent_of_the_mean_size": 43.8, "mean_absolute_difference_in_changes_between_members_as_percent_of_their_mean_size": 25.5}, "r²SCAN-D4 against ωB97M-V": {"on_each_member's_sign": {"agree": 7, "disagree": 0, "too_close_to_tell": 3}, "on_each_pair's_order": {"agree": 35, "disagree": 1, "too_close_to_tell": 9}, "mean_difference": -12.6, "mean_absolute_difference_as_percent_of_the_mean_size": 57.6, "mean_absolute_difference_in_changes_between_members_as_percent_of_their_mean_size": 45.8}}}]}